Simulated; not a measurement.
{"formula": "Y4AlSi3", "space_group": "Pmm2", "property": "plasma frequency and Fermi velocity", "method": {"name": "r²SCAN", "program": "The DFT code and BoltzTraP2 26.3.1", "known_error": "In our tests on 28 metals, its plasma frequencies missed the measured ones by 13% in the median and were mostly too high, most of all in the magnets Fe and FeSn, at 1.7 and 2.6 times the measured."}, "notes": ["BoltzTraP2 interpolated the bands from 504 irreducible k-points. The sums over the Fermi surface are at 300 K, without spin–orbit coupling. The plasma frequency is Drude's, unscreened. All electrons are taken to have one mean free path λ, which isn't calculated. Correlations that make electrons heavier are left out."], "structure": {"cell": {"a": 3.907, "b": 4.321, "c": 10.711}, "sites": [["Y", "1a", 0, 0, 0], ["Y", "1b", 0, 0.5, 0.4927], ["Y", "1c", 0.5, 0, 0.2754], ["Y", "1d", 0.5, 0.5, 0.7799], ["Al", "1a", 0, 0, 0.7076], ["Si", "1b", 0, 0.5, 0.213], ["Si", "1c", 0.5, 0, 0.5574], ["Si", "1d", 0.5, 0.5, 0.064]], "relaxed_in": "r²SCAN", "starting_structure": "a guess, made by putting other elements into a structure that a learned potential had relaxed, and scaling its cell"}, "values": {"plasma_frequency_eV": 3.4, "rms_fermi_velocity_1e5_m_per_s": 4.22, "resistivity_times_mean_free_path_1e-16_ohm_m2": 18.7, "lowest_plasma_frequency_eV": 1.72, "highest_plasma_frequency_eV": 5.03, "resistivity_times_mean_free_path_along_best_axis_1e-16_ohm_m2": 8.54, "resistivity_times_mean_free_path_along_worst_axis_1e-16_ohm_m2": 68.2}, "ground_state": {"method": "r²SCAN", "program": "dft", "energy_above_hull_meV_per_atom": 8, "magnetic_order": "none"}, "notes_on_the_results": {"notes": ["The plasma frequency is 5.03 eV along a, 2.53 along c and 1.72 along b, with a root mean square of 3.40. On their own k-mesh, these sums have 0.56 states per eV and atom at the Fermi level.", "The resistivity times λ is 8.54 × 10⁻¹⁶ Ω m² along a, 35.3 along c and 68.2 along b, with a harmonic mean of 18.7."]}, "run_times": {"this_property": ["r²SCAN single point with band energies (8 atoms, 252 k-points, bands at 90 k-points): 23 s on 4 vCPUs (AMD EPYC).", "r²SCAN single point with band energies, 4 runs (8 atoms, 252 k-points): from 10 s (bands at 210 k-points) to 13 s (bands at 320 k-points) on 16 vCPUs (AMD EPYC), summing to 45 s.", "BoltzTraP2, band interpolation and Boltzmann transport, 3 runs (8 atoms, 5 bands): from 3 s (90 irreducible k-points) to 5 s (504 irreducible k-points) on 4 vCPUs (AMD EPYC), summing to 12 s.", "Together these used 14 vCPU-minutes."]}}